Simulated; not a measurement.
{"property": "segregation of a dopant, solute or vacancy to a planar fault", "host": "GaSb", "host_structure": "zinc-blende", "fault": "intrinsic stacking fault on (1 1 1)", "guest": "C on a site of Sb, at a charge of −1", "series": ["Guests on sites of Sb at the intrinsic stacking fault on (1 1 1) in zinc-blende GaSb"], "definition": "A segregation energy is that of the cell with the guest at a site, less that with it at the reference, 13.7 Å from the fault's middle. A negative one means that the fault binds the guest. The cell has a uniform background of opposite charge, and no free carriers. The record is for this charge alone, which needn't be the stable one. The fault is polar: in r²SCAN an electron's potential energy steps by −0.018 eV across it, as the height rises towards the cation face. So a negative guest lies 0.018 eV higher anywhere below the fault, until free carriers screen the step. Its energies are shifted to count from the crystal on the other side, with the repeated cell's own field taken out. Every method takes r²SCAN's step, so they agree more than they otherwise would.", "method": "r²SCAN, with plane waves and PAW, in a fixed periodic cell of 192 sites, in which the faults lie 28 Å apart and the guest 15.0 Å from its images. The learned potential PET-MAD, which knows no charge, relaxed 20 starts, with the guest or its neighbours pushed off each site. r²SCAN relaxed every atom, from each ideal site, shaken and without symmetry. The plane waves faded out smoothly about a cutoff of 390 eV, with Gaussian smearing of 0.01 eV, and energies are taken to zero width. The k-mesh was 2×2×1, shifted off Γ. The DFT code's search for lower electronic states ran on each final structure, and included magnetic ones. HSE06 and PBEsol repeated the main sites as single points on r²SCAN's structures, at 390 and 390 eV. The structures were scaled by 0.997 for PBEsol, which brings the pure host to that functional's own volume. There is no spin–orbit coupling, and no vibration or temperature. Neighbours are listed out to 3.24 Å, or to 1.22 times the nearest one's distance if that is more.", "known_errors": "No segregation energy has been checked against a measurement. Wider or longer cells moved ten guests' energies by 0.003 eV (3%) on average, and at most by 0.019. A search with about three times the starts, and harder shakes, changed one of 32 cases drawn at random by over 0.01 eV: an interstitial H, by 0.08. None of those guests had a lone pair.", "segregation_energy_on_the_site_nearest_the_fault's_middle_eV": {"r2SCAN": 0.088, "HSE06": 0.069, "PBEsol": 0.073}, "agreement": "The methods agree on the sign. They span 0.019, or 25% of their mean size.", "lowest_site_near_the_fault": {"height_ang": -4.0, "segregation_energy_eV": {"r2SCAN": 0.03, "HSE06": 0.025, "PBEsol": 0.028}}, "sites": [{"height_ang": -0.45, "segregation_energy_eV": {"r2SCAN": 0.088, "HSE06": 0.069, "PBEsol": 0.073}, "r2SCAN": {"without_the_guest": {"stacking": "hexagonal", "neighbours_ang": "3 Ga at 2.658, 1 Ga at 2.670", "bader_charge_e": -0.39}, "neighbours_ang": "3 Ga at 2.069, 1 Ga at 2.081", "move_off_the_site_ang": 0.01, "bader_charge_e": -1.39, "gap_on_a_mesh_that_misses_the_band_edges_eV": 0.98}}, {"height_ang": 3.12, "segregation_energy_eV": {"r2SCAN": 0.077, "HSE06": 0.061, "PBEsol": 0.062}, "r2SCAN": {"without_the_guest": {"stacking": "hexagonal", "neighbours_ang": "3 Ga at 2.656, 1 Ga at 2.669", "bader_charge_e": -0.38}, "neighbours_ang": "3 Ga at 2.071, 1 Ga at 2.085", "move_off_the_site_ang": 0.0, "bader_charge_e": -1.38, "gap_on_a_mesh_that_misses_the_band_edges_eV": 0.96}}, {"height_ang": -4.0, "segregation_energy_eV": {"r2SCAN": 0.03, "HSE06": 0.025, "PBEsol": 0.028}, "r2SCAN": {"without_the_guest": {"stacking": "cubic", "neighbours_ang": "4 Ga at 2.656", "bader_charge_e": -0.38}, "neighbours_ang": "2 Ga at 2.070, 2 Ga at 2.073", "move_off_the_site_ang": 0.0, "bader_charge_e": -1.38, "gap_on_a_mesh_that_misses_the_band_edges_eV": 0.97}}, {"height_ang": -11.08, "segregation_energy_eV": {"r2SCAN": 0.019}, "r2SCAN": {"without_the_guest": {"stacking": "cubic", "neighbours_ang": "4 Ga at 2.655", "bader_charge_e": -0.38}, "neighbours_ang": "4 Ga at 2.073", "move_off_the_site_ang": 0.0, "bader_charge_e": -1.38, "gap_on_a_mesh_that_misses_the_band_edges_eV": 1.01}}, {"height_ang": 13.74, "role": "the reference", "stands_at_eV": 0.0, "r2SCAN": {"without_the_guest": {"stacking": "cubic", "neighbours_ang": "4 Ga at 2.655", "bader_charge_e": -0.38}, "neighbours_ang": "2 Ga at 2.071, 2 Ga at 2.074", "move_off_the_site_ang": 0.01, "bader_charge_e": -1.38, "gap_on_a_mesh_that_misses_the_band_edges_eV": 1.01}}], "clean_fault_r2SCAN": {"energy_mJ_per_m2": 48.8, "expansion_along_the_normal_ang": 0.031, "volume_for_each_site_ang3": 28.86}, "perfect_crystal_r2SCAN": {"space_group": "F-43m (216)", "unstrained_cell_to_which_the_indices_refer": {"a_ang": 6.132, "b_ang": 6.132, "c_ang": 6.132, "alpha": 90.0, "beta": 90.0, "gamma": 90.0}, "bulk_modulus_at_fixed_shape_and_sites_GPa": 54, "unstrained_gap_eV": 0.42}, "structures_r2SCAN": {"about": "The atoms are those nearest the guest, in Å from it, with z along the fault's normal.", "cell_ang": [[13.009, -7.511, 0.0], [0.0, 15.021, 0.0], [0.0, 0.0, 28.356]], "at_a_height_of_-0.45_ang": ["C 0.000 0.000 0.000", "Ga 1.690 0.976 0.686", "Ga -0.001 -1.953 0.686", "Ga -1.692 0.976 0.687", "Ga 0.001 0.000 -2.081", "Sb 0.001 -2.412 3.418", "Sb 2.090 1.207 3.418", "Sb 2.092 3.623 -0.004", "Sb 4.184 0.001 -0.004", "Sb -2.092 -3.624 -0.004", "Sb -2.088 1.206 3.419", "Sb 2.091 -3.625 -0.004", "Sb -4.185 0.001 -0.003", "Sb -2.094 3.624 -0.004", "Sb 2.084 1.202 -3.437", "Sb 0.000 -2.405 -3.437", "Sb -2.083 1.202 -3.437", "Ga 0.002 0.001 4.500"], "at_the_reference": ["C 0.000 0.000 0.000", "Ga 0.001 0.000 -2.069", "Ga -1.694 -0.978 0.688", "Ga 0.001 1.957 0.688", "Ga 1.695 -0.977 0.687", "Sb 2.081 1.202 -3.408", "Sb 0.000 -2.403 -3.408", "Sb -2.081 1.202 -3.408", "Sb -2.099 -1.212 3.398", "Sb 0.001 2.423 3.398", "Sb 2.099 -1.211 3.397", "Sb 2.087 3.631 0.012", "Sb -2.102 -3.623 0.012", "Sb -4.188 -0.009 0.012", "Sb 4.189 -0.008 0.012", "Sb 2.103 -3.623 0.012", "Sb -2.086 3.633 0.012"]}, "run_times": ["r²SCAN relaxation of the perfect crystal, in the DFT code (2 atoms): 9 s on 8 vCPUs (AMD EPYC).", "r²SCAN relaxation of a fault, with single points of it and of the perfect crystal, in the DFT code, 2 runs (16 to 28 atoms): 70 to 165 s each on 16 vCPUs (AMD EPYC).", "a search of a guest's sites and forms on the learned potential PET-MAD (192 atoms): 111 s on 16 vCPUs (AMD EPYC).", "r²SCAN runs of the wide cell without a guest, in the DFT code, 2 runs (192 atoms): 38 to 234 s each on 16 vCPUs (AMD EPYC).", "r²SCAN relaxation and single point of a guest at one site, in the DFT code, 5 runs (192 atoms): 484 to 525 s each on 16 vCPUs (AMD EPYC).", "HSE06 single points on r²SCAN's structures, in the DFT code (192 atoms): 126 s on one H200.", "PBEsol search for the perfect crystal's volume, in the DFT code (2 atoms): 5 s on 8 vCPUs (AMD EPYC).", "PBEsol single points on r²SCAN's structures, in the DFT code, 4 runs (192 atoms): 274 to 355 s each on 16 vCPUs (AMD EPYC)."]}